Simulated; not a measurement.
{"formula": "CaMgRhIn3", "space_group": "Pmma", "property": "Bader charges", "method": {"name": "r²SCAN, with Bader's analysis of the density", "program": "our DFT code", "known_error": "In our tests on over 100 crystals, our DFT code's and VASP's mean charges of an element differed by 0.01 e in the median, and by about 0.3 e at most, in perchlorates, where our DFT code's match a calculation with all the electrons."}, "notes": ["Sites are numbered by element in the order of the structure's list, and are given only where an element's atoms differ by 0.05 e or more.", "A Bader charge is not an oxidation state: in a salt it's usually smaller, and in an alloy it also counts how the atoms share the space.", "Our own script averages the atoms' charges, and gives any maximum of the density on a bond between two like atoms of a non-metal or metalloid to those atoms.", "Electrons between the atoms, as in an electride, count as an atom's unless the density has a maximum there."], "structure": {"cell": {"a": 8.848, "b": 4.008, "c": 7.545}, "sites": [["Ca", "2e", 0.25, 0, 0.4039], ["Mg", "2a", 0, 0, 0], ["Rh", "2e", 0.25, 0, 0.8075], ["In", "2f", 0.25, 0.5, 0.0619], ["In", "4j", 0.0575, 0.5, 0.6917]], "relaxed_in": "r²SCAN", "starting_structure": "a guess, made by putting other elements into another crystal's structure, and relaxing or resizing it with learned potentials"}, "values": {"mean_charges_e": {"Ca": 1.36, "Mg": 1.53, "Rh": -1.61, "In": -0.43}, "charges_of_unlike_sites_e": {"In1": -0.59, "In2": -0.35}, "mean_basin_volumes_Å3": {"Ca": 15.2, "Mg": 6.6, "Rh": 25.5, "In": 28.8}}, "ground_state": {"method": "r²SCAN", "program": "our DFT code", "energy_above_hull_meV_per_atom": 5, "magnetic_order": "none"}, "run_times": {"this_property": ["Our DFT code, r²SCAN single point with Bader charges (12 atoms, 360 k-points): 13 s on 16 vCPUs (AMD EPYC)."]}}